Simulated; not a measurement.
{"series": "the Ge 2p line of Ge that is bonded to two Ge and two Si at an interface, from that of the Ge there, by the stack", "what_changes": "the stack, and the atom's own place and strain", "about": "These values are gathered from the members' own records, and the series may have further members that aren't given here. A pair of members is compared in the methods that have both. The methods disagree on it if two put it in opposite orders, each by more than any stated margin, and it's otherwise too close to tell if one is within that margin. Signs are counted likewise. A percentage is null where the mean size is within the margin. Agreement between methods doesn't show that they're right.", "quantities": [{"quantity": "its shift, in eV", "methods_and_checks": ["XPS binding energies by ΔSCF in VASP 6.6.1, with plane waves to 420 eV and PAW potentials, in the screened hybrid HSE06, the meta-GGA r²SCAN and the GGA PBEsol, each self-consistent. A binding energy is the total energy with one core electron taken from one atom, less the ground state's, with the atoms held. The valence electrons relax about the hole. The hole is spherical and has no spin, and the other core electrons are frozen, so there are no multiplets, spin–orbit splittings, satellites or widths. The structures were relaxed beforehand in our DFT code's HSE06. The runs have the one k-point (¼, ¼, ¼). The electron leaves the cell, and the hole's periodic images are removed by this study's own solution of Komsa and Pasquarello's model, with the layers' calculated optical permittivities. That leaves a lone hole at its nearest interface, with the thick layer on each side going on for ever, and with any layer of under 8.5 Å between them as it is. No layer has free carriers. Each binding energy is calculated as a difference from the same line in a gas. A shift uses no measured value. The valence edge of Ge is its bulk's, at the layer's middle in the clean stack, in each functional's own bands, and a crystal's includes spin–orbit coupling. Its distance from this cell's last filled level is our DFT code's, with r²SCAN's for PBEsol. A measurement from the Fermi level is higher by that level's height over the edge. Against measurements, this study's HSE06 values (r²SCAN's at metals) were off on average by 0.32 eV (28.4%) in 55 shifts of atoms at interfaces or defects (with the right sign in 50 of the 51 of 0.3 eV or more), 0.33 eV (12.1%) in 16 shifts between layers (with the right sign in 16 of the 16 of 0.3 eV or more) and 0.42 eV (42% of a typical shift of 1 eV) in 38 lines counted from another element's or from a metal's Fermi level. Our marks are 25% with nine right signs in ten for each of the first two groups, and 0.5 eV for the third. By those, the first misses. Without GeO₂'s values, whose miss led us to change Ge's PAW file, the first group was 0.29 eV (26.6%) off, and the first misses. 49 more measured values have no calculated one. A measured peak's assignment to a bonding is itself often inferred, and some were measured on another shell, as Ga's and Ge's 3d. Of the shifts in the first two groups, Ge's 5 were 0.70 eV (39%) off, too small. As a test of the frozen core, HSE06's shifts between gas molecules were set against all-electron ΔSCF in PySCF: Ge 2p was, on average over 4 shifts, 0.04 eV (1%) too large. Each value is one atom's, in one small model, and atoms of one bonding differ by a few tenths of an eV in a glass. The core is frozen but for the hole."], "members": [{"member": "Ge108 in a stack of Ge on Si₀.₂₅Ge₀.₇₅(001), 2.1 Å into the Si₀.₂₅Ge₀.₇₅ from interface 1", "HSE06": 0.02, "r²SCAN": 0.01, "PBEsol": 0.01}, {"member": "Ge2 in a stack of Ge on Si(001), 0.7 Å into the Ge from interface 2", "HSE06": 0.0, "r²SCAN": 0.01, "PBEsol": 0.0}], "agreement": {"margin": 0.1, "all methods": {"on_each_member's_sign": {"agree": 0, "disagree": 0, "too_close_to_tell": 2}, "on_each_pair's_order": {"agree": 0, "disagree": 0, "too_close_to_tell": 1}}, "r²SCAN against HSE06": {"on_each_member's_sign": {"agree": 0, "disagree": 0, "too_close_to_tell": 2}, "on_each_pair's_order": {"agree": 0, "disagree": 0, "too_close_to_tell": 1}, "mean_difference": 0.0, "mean_absolute_difference_as_percent_of_the_mean_size": null, "mean_absolute_difference_in_changes_between_members_as_percent_of_their_mean_size": null}, "PBEsol against HSE06": {"on_each_member's_sign": {"agree": 0, "disagree": 0, "too_close_to_tell": 2}, "on_each_pair's_order": {"agree": 0, "disagree": 0, "too_close_to_tell": 1}, "mean_difference": -0.005, "mean_absolute_difference_as_percent_of_the_mean_size": null, "mean_absolute_difference_in_changes_between_members_as_percent_of_their_mean_size": null}}}]}